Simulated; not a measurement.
{"formula": "BaCm(CO3)2F", "space_group": "R-3m", "property": "altermagnetism and spin splitting", "method": {"name": "r²SCAN", "program": "dft", "known_error": "Its classing of a given order agreed with a second analysis for all 137 antiferromagnets in our tests, so it is as sure as the calculated order and structure."}, "notes": ["These values belong to the calculated collinear order, which may well not be the real one, and another order would have others.", "The values leave out spin–orbit coupling.", "The remaining notes are on the crystal's structure and ground state.", "Nearly all the compounds of Cm from which the hull is built are copies of like elements' compounds, so a missing competing phase is likelier than usual.", "The gap in r²SCAN is typically 20 to 30% too narrow, by our tests.", "With spin–orbit coupling a gap in r²SCAN is usually too narrow, so it needn't be nearer the real one than the gap without.", "r²SCAN can choose the wrong magnetic order, or give one to a crystal that really has none."], "caution": "The crystal's structure or ground state is in some doubt; see the notes after the results.", "structure": {"cell": {"a": 5.036, "c": 37.96}, "sites": [["Ba", "3a", 0, 0, 0], ["Ba", "3b", 0, 0, 0.5], ["Cm", "6c", 0, 0, 0.245], ["C", "6c", 0, 0, 0.1069], ["C", "6c", 0, 0, 0.374], ["O", "18h", 0.1469, 0.8531, 0.106], ["O", "18h", 0.1472, 0.8528, 0.3731], ["F", "6c", 0, 0, 0.1843]], "relaxed_in": "r²SCAN", "starting_structure": "a guess, made by putting other elements into another crystal's structure, with its cell estimated from like compounds, by learned potentials and a fit to DFT's volumes"}, "values": {"is_altermagnet": false, "largest_spin_moment_within_a_sphere_μB": 6.4}, "ground_state": {"method": "r²SCAN", "program": "dft", "energy_above_hull_meV_per_atom": 0, "magnetic_order": "antiferromagnetic"}, "notes_on_the_results": {"notes": ["In the calculated order, spins are opposed in 2/3 of the Cm–Cm pairs at 5.04 Å and in 2/3 at 6.62 Å. The real crystal's pattern can be another.", "It isn't an altermagnet, since a translation takes one spin's atoms to the other's, which makes the two spins' bands the same at every k-point. None of the orders that were searched is one.", "The remaining notes are on the crystal's structure and ground state.", "The ground state's band edges weren't searched for again with spin–orbit coupling, so its gap with that may be too wide."]}}